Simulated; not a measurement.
{"material": "Pm-3m MgAu(100) on Pnma BaBr₂(100)", "family": "metals on semiconductors and insulators", "design": {"substrate": "BaBr2", "film": "MgAu", "fit": 1}, "method": "One abrupt interface between two stoichiometric slabs in vacuum, at 0 K, with the film strained to the substrate. Indices are on the axes of each space group's standard setting. Each crystal was relaxed beforehand in r²SCAN+rVV10 in VASP. The learned potential PET-MAD ranked its faces and endings, and with D3 chose the arrangement, and but for magnetic metals and some other magnets set the film's thinning and inner displacements and each slab's far face, which DFT holds as they are. r²SCAN+rVV10 in our DFT code (PAW, 480 eV, dipole correction) relaxed up to 6 Å on each side of the interface, and the same atoms of each slab alone, for up to three pairs of endings. The values are those of the pair with the highest work of separation less the cost of its two cuts, which is the potential's less what the bare slabs gain in DFT. Band edges are those of the unstrained bulk crystals in HSE06, plus any spin–orbit shift from r²SCAN in VASP, lined up by the atoms' potentials in each slab's middle, and followed to the interface along any field there.", "check_against_measurements": {"summary": "The barriers were compared with published measurements on 249 pairs, whatever face was measured and with a pair's two barriers related by its measured gap, and were 0.45 eV off for electrons and 0.53 for holes (root mean square), with the largest misses on wide gaps. Their differences between two substrates under one metal beat predicting none, though for electrons only narrowly without the gaps of over 5 eV, but those between two metals on one substrate didn't: they were 0.44 eV off against 0.38, though 70% of those measured at 0.2 eV or more had the right sign. The works were compared with those of 62 pairs, mostly from liquid drops on ceramics or glass and then raised by 28% (the median by which the solid metals' calculated surface energies exceed their liquids' measured surface tensions), and were 0.76 J/m² too high on average, most of all on nitrides, SiC and diamond, and their differences were worse than predicting none (1.04 against 0.54 J/m²). The dipole is unchecked. Where two metals' barriers were calculated to differ by 0.65 eV or more, the measured difference was typically a third of that, so a ranking of metals is the calculation's, and may not hold in real contacts. The 25 electron barriers that were calculated at 0.6 eV or less, with 1.5 eV or more for holes, were 0.5 eV too low on average. About a fifth of the library was added after this comparison: most of its magnets, ordered alloys and semimetals, every crystal of over 24 atoms, and those with Pr, Nd or a noble gas. Eleven electron barriers with those metals, seven of them Cr's, were then 0.77 eV off, or 0.43 without Cr on BN, which was 2.2 eV too low. Three more were stopped unfinished.", "properties": {"electron barrier": {"bar": "missed, with an error in a change of substrate of 0.63 eV, against a bar of 0.40 and 1.31 for predicting no change", "least_change_taken_as_resolved": "0.65 eV"}, "hole barrier": {"bar": "missed, with an error in a change of substrate of 0.80 eV, against a bar of 0.40 and 1.71 for predicting no change", "least_change_taken_as_resolved": "0.8 eV"}}, "failed": {"a barrier's change between two metals on one substrate": "an error of 0.44 eV, against a bar of 0.40 and 0.38 for predicting no change", "work of separation": "an error in a change of 1.04 J/m², against a bar of 0.45 and 0.54 for predicting no change"}}, "known_limit": "Against measurements of liquid metals on crystals with a gap, this method's works of separation did worse than predicting no change. They are those of ideal, clean faces, and can be many times the measured ones, above all on diamond, SiC and nitrides.", "warnings": ["Nothing tests how far the two crystals would react in time, or whether this interface could be grown. Other faces, endings or oxygen contents can give very different values."], "substrate": {"formula": "BaBr2", "space_group": "Pnma", "lattice_lengths_A": [8.241, 4.939, 9.924], "face": "(100)", "cells_in_the_ending": 1, "outer_planes_before_relaxing": "Br, Br at 1.0 Å, Ba₂ at 1.8 Å, Br at 2.7 Å", "on_the_relaxed_bare_face": "each element's outermost atom lies at a depth of 0.0 Å for Br and 1.3 Å for Ba", "hse06_gap_eV": 5.19, "r2scan_rvv10_gap_without_spin_orbit_coupling_eV": 4.68, "spin_orbit_coupling_included": true, "bare_ionisation_energy_eV": 7.61, "bare_electron_affinity_eV": 2.41}, "film": {"formula": "MgAu", "space_group": "Pm-3m", "lattice_lengths_A": [3.253, 3.253, 3.253], "face": "(100)", "cells_in_the_ending": 1, "outer_planes_before_relaxing": "Au, Mg at 1.6 Å", "on_the_relaxed_bare_face": "each element's outermost atom lies at a depth of 0.0 Å for Au and 1.1 Å for Mg", "note": "The lattice lengths are the unstrained crystal's, and the bare levels the strained film's.", "bare_work_function_eV": 4.81}, "fit": "9 cells of MgAu(100) on 2 of BaBr₂(100), with [001] along [010], in 98.0 Å² and 132 atoms; the film is strained by +1.7% and +1.2% in the plane and −2.0% along its normal", "values": {"electron_barrier_eV": 2.21, "hole_barrier_eV": 2.99, "work_of_separation_J_per_m2": 0.5, "shortest_distance_across_A": 2.82, "interface_dipole_eV": 0.19}, "standard_errors": {}, "definitions": {"electron_barrier_eV": "The substrate's conduction edge less the Fermi level.", "hole_barrier_eV": "The Fermi level less the substrate's valence edge.", "work_of_separation_J_per_m2": "The energy to part the interface into two relaxed slabs, with the film still strained.", "shortest_distance_across_A": "The shortest distance between an atom of the substrate and one of the film.", "interface_dipole_eV": "How far joining raises the film's levels against the substrate's, from where a common vacuum level puts them."}, "search": ["the learned potential PET-MAD, with D3's dispersion, relaxed 32 placings of 4 pairs of endings, and has a work of separation of 0.56 J/m² for this one", "BaBr₂ ends, before relaxing and in one cell of its face, in Br, Br at 1.0 Å, Ba₂ at 1.8 Å, Br at 2.7 Å", "MgAu ends, before relaxing and in one cell of its face, in Au, Mg at 1.6 Å"], "other_endings": ["in the same DFT with MgAu ending in Mg, Au at 1.6 Å, which ranks 0.04 J/m² behind: electron barrier 0.81 eV, hole barrier 4.38 eV, dipole +0.23 eV and work of separation 0.45 J/m², with a bare work function of 3.45 eV for MgAu and Mg–Br nearest across (its joined cell's furthest atom, of Br, moved 0.64 Å)", "in the same DFT with BaBr₂ ending in Br, Br at 1.4 Å, Ba₂ at 2.3 Å and MgAu ending in Mg, Au at 1.6 Å, which ranks 0.14 J/m² behind: electron barrier 0.56 eV, hole barrier 4.63 eV, dipole −0.14 eV and work of separation 0.39 J/m², with a bare ionisation energy of 8.23 eV for BaBr₂, a bare work function of 3.45 eV for MgAu and Mg–Br nearest across (its joined cell's furthest atom, of Br, moved 0.61 Å)"], "bonding": "shortest distance across 2.82 Å (Au–Br, the film's atom first); contacts within 1.17 times their covalent radii and 0.7 Å of both atoms' shortest: Au–Br 2.0 per nm² at 2.82–2.88 Å, Mg–Br 1.0 per nm² at 2.92 Å, Au–Ba 5.1 per nm² at 3.58–3.95 Å", "structure": {"cell_A": [[9.878, 0.0, 0.0], [0.0, 9.924, 0.0], [0.0, 0.0, 46.08]], "symbols": "Br Br Ba Ba Br Br Br Br Ba Ba Br Br Br Br Ba Ba Br Br Br Br Ba Ba Br Br Br Br Ba Ba Br Br Br Br Ba Ba Br Br Br Br Ba Ba Br Br Br Br Ba Ba Br Br Br Br Ba Ba Br Br Br Br Ba Ba Br Br Mg Au Mg Au Mg Au Mg Au Mg Au Mg Au Mg Au Mg Au Mg Au Mg Au Mg Au Mg Au Mg Au Mg Au Mg Au Mg Au Mg Au Mg Au Mg Au Mg Au Mg Au Mg Au Mg Au Mg Au Mg Au Mg Au Mg Au Mg Au Mg Au Mg Au Mg Au Mg Au Mg Au Mg Au Mg Au Mg Au", "substrate_atoms": 60, "positions_from_the_learned_potential_A": [[1.23, 3.16, 6.82], [1.23, 9.14, 7.07], [1.24, 6.18, 8.43], [3.7, 1.28, 8.12], [3.71, 4.38, 9.25], [3.71, 8.25, 10.02], [1.23, 1.64, 10.59], [1.23, 5.67, 11.62], [1.23, 8.75, 12.44], [3.7, 3.78, 12.46], [3.7, 0.69, 13.33], [3.7, 6.66, 14.28], [1.23, 3.27, 14.75], [1.23, 9.23, 15.7], [1.23, 6.14, 16.57], [3.7, 1.18, 16.58], [3.7, 4.27, 17.45], [3.7, 8.23, 18.4], [1.23, 1.69, 18.87], [1.23, 5.65, 19.82], [1.23, 8.75, 20.69], [3.7, 3.78, 20.71], [3.71, 0.71, 21.63], [3.71, 6.66, 22.48], [1.19, 3.26, 23.09], [1.19, 9.34, 23.97], [1.22, 6.18, 24.78], [3.71, 1.17, 24.86], [3.71, 4.26, 25.66], [3.71, 7.97, 26.09], [6.17, 3.16, 6.82], [6.17, 9.14, 7.07], [6.18, 6.18, 8.43], [8.64, 1.28, 8.12], [8.65, 4.38, 9.25], [8.65, 8.25, 10.02], [6.17, 1.64, 10.59], [6.17, 5.67, 11.62], [6.17, 8.75, 12.44], [8.64, 3.78, 12.46], [8.64, 0.69, 13.33], [8.64, 6.66, 14.28], [6.17, 3.27, 14.75], [6.17, 9.23, 15.7], [6.17, 6.14, 16.57], [8.64, 1.18, 16.58], [8.64, 4.27, 17.45], [8.64, 8.23, 18.4], [6.17, 1.69, 18.87], [6.17, 5.65, 19.82], [6.17, 8.75, 20.69], [8.64, 3.78, 20.71], [8.64, 0.7, 21.62], [8.65, 6.65, 22.54], [6.22, 3.26, 23.09], [6.22, 9.34, 23.97], [6.19, 6.17, 24.78], [8.64, 1.25, 24.88], [8.65, 4.27, 25.87], [8.65, 8.01, 26.37], [5.32, 4.85, 39.26], [6.97, 3.19, 37.83], [5.33, 4.85, 36.16], [6.97, 3.19, 34.59], [5.38, 4.91, 32.99], [7.08, 3.18, 31.47], [5.25, 4.74, 29.95], [6.72, 3.18, 28.26], [8.62, 4.85, 39.26], [0.39, 3.19, 37.83], [8.62, 4.85, 36.16], [0.39, 3.19, 34.59], [8.62, 4.92, 32.97], [0.28, 3.18, 31.47], [8.62, 4.77, 29.64], [0.64, 3.18, 28.26], [2.03, 4.85, 39.26], [3.68, 3.19, 37.83], [2.03, 4.85, 36.16], [3.68, 3.19, 34.59], [1.98, 4.91, 32.98], [3.68, 3.18, 31.65], [2.1, 4.74, 29.95], [3.68, 3.1, 28.3], [5.32, 1.54, 39.26], [6.97, 9.81, 37.83], [5.33, 1.54, 36.16], [6.97, 9.81, 34.59], [5.39, 1.48, 32.99], [7.1, 9.72, 31.24], [5.28, 1.61, 29.94], [6.68, 0.25, 28.19], [8.62, 1.54, 39.26], [0.39, 9.81, 37.83], [8.62, 1.54, 36.16], [0.39, 9.81, 34.59], [8.62, 1.46, 32.97], [0.26, 9.72, 31.25], [8.62, 1.6, 29.57], [0.68, 0.24, 28.19], [2.03, 1.54, 39.26], [3.68, 9.81, 37.83], [2.03, 1.54, 36.16], [3.68, 9.81, 34.59], [1.97, 1.47, 32.99], [3.68, 9.72, 31.45], [2.08, 1.61, 29.94], [3.68, 0.16, 28.32], [5.32, 8.15, 39.26], [6.97, 6.5, 37.83], [5.33, 8.15, 36.16], [6.97, 6.5, 34.59], [5.4, 8.16, 32.96], [7.08, 6.61, 31.29], [5.31, 8.21, 29.64], [6.68, 6.23, 28.36], [8.62, 8.15, 39.26], [0.39, 6.5, 37.83], [8.62, 8.15, 36.16], [0.39, 6.5, 34.59], [8.62, 8.17, 33.0], [0.26, 6.62, 31.28], [8.61, 8.21, 29.21], [0.68, 6.23, 28.36], [2.03, 8.15, 39.26], [3.68, 6.5, 37.83], [2.03, 8.15, 36.16], [3.68, 6.5, 34.59], [1.96, 8.16, 32.96], [3.69, 6.61, 31.44], [2.05, 8.21, 29.64], [3.68, 6.29, 28.42]], "relaxed_positions_A": [[1.23, 3.16, 6.82], [1.23, 9.14, 7.07], [1.24, 6.18, 8.43], [3.7, 1.28, 8.12], [3.71, 4.38, 9.25], [3.71, 8.25, 10.02], [1.23, 1.64, 10.59], [1.23, 5.67, 11.62], [1.23, 8.75, 12.44], [3.7, 3.78, 12.46], [3.7, 0.69, 13.33], [3.7, 6.66, 14.28], [1.23, 3.27, 14.75], [1.23, 9.23, 15.7], [1.23, 6.14, 16.57], [3.7, 1.18, 16.58], [3.7, 4.27, 17.45], [3.7, 8.23, 18.4], [1.23, 1.69, 18.87], [1.23, 5.65, 19.82], [1.23, 8.75, 20.69], [3.7, 3.78, 20.71], [3.7, 0.7, 21.58], [3.71, 6.67, 22.45], [1.21, 3.25, 23.02], [1.2, 9.31, 23.95], [1.22, 6.13, 24.77], [3.71, 1.11, 24.84], [3.7, 4.18, 25.62], [3.71, 7.9, 26.06], [6.17, 3.16, 6.82], [6.17, 9.14, 7.07], [6.18, 6.18, 8.43], [8.64, 1.28, 8.12], [8.65, 4.38, 9.25], [8.65, 8.25, 10.02], [6.17, 1.64, 10.59], [6.17, 5.67, 11.62], [6.17, 8.75, 12.44], [8.64, 3.78, 12.46], [8.64, 0.69, 13.33], [8.64, 6.66, 14.28], [6.17, 3.27, 14.75], [6.17, 9.23, 15.7], [6.17, 6.14, 16.57], [8.64, 1.18, 16.58], [8.64, 4.27, 17.45], [8.64, 8.23, 18.4], [6.17, 1.69, 18.87], [6.17, 5.65, 19.82], [6.17, 8.75, 20.69], [8.64, 3.78, 20.71], [8.64, 0.7, 21.58], [8.64, 6.67, 22.49], [6.2, 3.25, 23.02], [6.21, 9.31, 23.95], [6.19, 6.13, 24.77], [8.64, 1.17, 24.89], [8.65, 4.21, 25.77], [8.64, 7.96, 26.29], [5.32, 4.87, 39.27], [6.97, 3.21, 37.84], [5.32, 4.87, 36.16], [6.97, 3.21, 34.6], [5.37, 4.93, 32.98], [7.05, 3.2, 31.47], [5.27, 4.78, 29.95], [6.77, 3.21, 28.28], [8.62, 4.87, 39.27], [0.39, 3.21, 37.84], [8.62, 4.87, 36.16], [0.39, 3.21, 34.6], [8.62, 4.93, 32.96], [0.31, 3.2, 31.47], [8.62, 4.81, 29.66], [0.59, 3.21, 28.28], [2.03, 4.87, 39.27], [3.68, 3.21, 37.84], [2.03, 4.87, 36.16], [3.68, 3.21, 34.6], [1.99, 4.93, 32.98], [3.68, 3.2, 31.62], [2.09, 4.78, 29.95], [3.68, 3.18, 28.32], [5.32, 1.56, 39.27], [6.97, 9.83, 37.84], [5.32, 1.56, 36.16], [6.97, 9.83, 34.6], [5.38, 1.49, 32.98], [7.07, 9.75, 31.28], [5.28, 1.64, 29.93], [6.7, 0.25, 28.21], [8.62, 1.56, 39.27], [0.39, 9.83, 37.84], [8.62, 1.56, 36.16], [0.39, 9.83, 34.6], [8.62, 1.49, 32.96], [0.28, 9.75, 31.28], [8.62, 1.6, 29.62], [0.66, 0.25, 28.22], [2.03, 1.56, 39.27], [3.68, 9.83, 37.84], [2.03, 1.56, 36.16], [3.68, 9.83, 34.6], [1.98, 1.49, 32.98], [3.68, 9.76, 31.42], [2.08, 1.64, 29.93], [3.68, 0.18, 28.31], [5.32, 8.17, 39.27], [6.97, 6.52, 37.84], [5.32, 8.18, 36.16], [6.97, 6.52, 34.6], [5.38, 8.17, 32.95], [7.08, 6.62, 31.29], [5.33, 8.21, 29.63], [6.69, 6.22, 28.31], [8.62, 8.17, 39.27], [0.39, 6.52, 37.84], [8.62, 8.18, 36.16], [0.39, 6.52, 34.6], [8.62, 8.18, 32.99], [0.28, 6.62, 31.29], [8.62, 8.21, 29.19], [0.67, 6.23, 28.31], [2.03, 8.17, 39.27], [3.68, 6.52, 37.84], [2.03, 8.18, 36.16], [3.68, 6.52, 34.6], [1.98, 8.17, 32.94], [3.68, 6.62, 31.41], [2.03, 8.21, 29.63], [3.68, 6.32, 28.4]], "largest_force_eV_per_A": 0.052}, "run_times": ["structure search with the learned potential PET-MAD and D3 (132 atoms): 197 s on 16 vCPUs (AMD EPYC).", "r²SCAN+rVV10 potentials and edges of a bulk crystal in our DFT code (12 atoms): 6 s on 16 vCPUs (AMD EPYC).", "HSE06 band edges of a bulk crystal in our DFT code (12 atoms): 11 s on 16 vCPUs (Intel Xeon).", "r²SCAN+rVV10 relaxation of a slab in our DFT code, 7 runs (60 to 132 atoms): 44 to 321 s each on 16 vCPUs (AMD EPYC).", "r²SCAN+rVV10 single point of a slab in our DFT code, 7 runs (60 to 132 atoms): 36 to 548 s each on 16 vCPUs (AMD EPYC)."]}